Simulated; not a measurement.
{"series": "Wet etching by F⁻, with 4 further water molecules: M(OH)₃–OM(OH)₃", "what_changes": "the element M", "about": "These values are gathered from the members' own records, and the series may have further members that aren't given here. A pair of members is compared in the methods that have both. The methods disagree on it if two put it in opposite orders, each by more than any stated margin, and it's otherwise too close to tell if one is within that margin. Signs are counted likewise. A percentage is null where the mean size is within the margin. Agreement between methods doesn't show that they're right.", "quantities": [{"quantity": "the free-energy barrier at 25 °C, in kJ/mol, as the largest rise from the separate reactants, their complex or an intermediate", "methods_and_checks": ["Each cluster is a free molecule, whose name gives the bond that breaks after a dash, or as atoms 1 and 2 of its SMILES, and one step's rate isn't a film's etch rate. The functionals' values are def2-TZVPD single points by PySCF 2.15.1, in SMD water unless another continuum is named, on B3LYP-D4's structures, which a learned potential proposed, and with B3LYP-D4's vibrations. Any CCSD(T) is Psi4 1.11's DLPNO, with MP2's correction to the basis limit and ωB97M-V's solvation. The separate reactants are the cluster alone, and the etchant with its waters, each at 1 mol/L but for water, which is pure. Every method's barrier is along the path whose top is the lowest found by ωB97M-V, though it may start from a minimum beside that path, and every method's highest free energy is on that same path, which needn't be the lowest by the other methods. These calculations missed their check against measurements. ωB97M-V's barriers are 13 kJ/mol (17%) off on average for molecules in water, and order 49 of 53 clearly different pairs rightly, but its differences are about as far off as the measured ones are large. Against films' etch rates it's 27 kJ/mol (30%) off for Si, Ge and their compounds, and 44 (54%) too low for metals' oxides. It orders only 24 of 35 clear pairs of films rightly, and wrongly makes nitride faster than silica in dilute HF, and Ge slower than Si in H₂O₂.", {"for": ["Sn(OH)₃–OSn(OH)₃", "Ti(OH)₃–OTi(OH)₃", "Zr(OH)₃–OZr(OH)₃", "Hf(OH)₃–OHf(OH)₃"], "about": "A metal starts with at most four neighbours here, fewer than it has in many solids, and so may react far more easily than its film. Its levels include its uptake of water, which is taken to be fast, so they aren't like for like with a nonmetal's. It can take up only the case's own few waters, which it shares with any second metal, so it may still have too few."}], "members": [{"member": "Ge(OH)₃–OGe(OH)₃", "note": "Associative.", "ωB97M-V": 63.2, "PBE0-D3(BJ)": 58.4, "r²SCAN-D4": 49.3, "LC-ωPBE-D3(BJ)": 73.0, "ωB97M-V in C-PCM": 71.6}, {"member": "Sn(OH)₃–OSn(OH)₃", "note": "Binding first.", "ωB97M-V": 55.8, "PBE0-D3(BJ)": 49.9, "r²SCAN-D4": 56.1, "LC-ωPBE-D3(BJ)": 55.2, "ωB97M-V in C-PCM": 45.7}, {"member": "Ti(OH)₃–OTi(OH)₃", "note": "Binding first.", "ωB97M-V": 37.3, "PBE0-D3(BJ)": 51.7, "r²SCAN-D4": 39.6, "LC-ωPBE-D3(BJ)": 38.1, "ωB97M-V in C-PCM": 41.1}, {"member": "Zr(OH)₃–OZr(OH)₃", "note": "Binding first.", "ωB97M-V": 52.1, "PBE0-D3(BJ)": 51.1, "r²SCAN-D4": 44.7, "LC-ωPBE-D3(BJ)": 53.2, "ωB97M-V in C-PCM": 54.1}, {"member": "Hf(OH)₃–OHf(OH)₃", "note": "Binding first.", "ωB97M-V": 57.4, "PBE0-D3(BJ)": 56.9, "r²SCAN-D4": 51.3, "LC-ωPBE-D3(BJ)": 59.3, "ωB97M-V in C-PCM": 57.2}], "agreement": {"margin": 4.0, "all methods": {"on_each_member's_sign": {"agree": 5, "disagree": 0}, "on_each_pair's_order": {"agree": 3, "disagree": 3, "too_close_to_tell": 4}}, "PBE0-D3(BJ) against ωB97M-V": {"on_each_member's_sign": {"agree": 5, "disagree": 0}, "on_each_pair's_order": {"agree": 5, "disagree": 0, "too_close_to_tell": 5}, "mean_difference": 0.44, "mean_absolute_difference_as_percent_of_the_mean_size": 10.0, "mean_absolute_difference_in_changes_between_members_as_percent_of_their_mean_size": 78.6}, "r²SCAN-D4 against ωB97M-V": {"on_each_member's_sign": {"agree": 5, "disagree": 0}, "on_each_pair's_order": {"agree": 6, "disagree": 1, "too_close_to_tell": 3}, "mean_difference": -4.96, "mean_absolute_difference_as_percent_of_the_mean_size": 11.3, "mean_absolute_difference_in_changes_between_members_as_percent_of_their_mean_size": 70.2}, "LC-ωPBE-D3(BJ) against ωB97M-V": {"on_each_member's_sign": {"agree": 5, "disagree": 0}, "on_each_pair's_order": {"agree": 8, "disagree": 0, "too_close_to_tell": 2}, "mean_difference": 2.6, "mean_absolute_difference_as_percent_of_the_mean_size": 5.3, "mean_absolute_difference_in_changes_between_members_as_percent_of_their_mean_size": 38.4}, "ωB97M-V in C-PCM against ωB97M-V": {"on_each_member's_sign": {"agree": 5, "disagree": 0}, "on_each_pair's_order": {"agree": 7, "disagree": 0, "too_close_to_tell": 3}, "mean_difference": 0.78, "mean_absolute_difference_as_percent_of_the_mean_size": 9.2, "mean_absolute_difference_in_changes_between_members_as_percent_of_their_mean_size": 71.8}}}, {"quantity": "the path's highest free energy above the separate reactants at 25 °C, in kJ/mol", "methods_and_checks": ["Each cluster is a free molecule, whose name gives the bond that breaks after a dash, or as atoms 1 and 2 of its SMILES, and one step's rate isn't a film's etch rate. The functionals' values are def2-TZVPD single points by PySCF 2.15.1, in SMD water unless another continuum is named, on B3LYP-D4's structures, which a learned potential proposed, and with B3LYP-D4's vibrations. Any CCSD(T) is Psi4 1.11's DLPNO, with MP2's correction to the basis limit and ωB97M-V's solvation. The separate reactants are the cluster alone, and the etchant with its waters, each at 1 mol/L but for water, which is pure. Every method's barrier is along the path whose top is the lowest found by ωB97M-V, though it may start from a minimum beside that path, and every method's highest free energy is on that same path, which needn't be the lowest by the other methods. These calculations missed their check against measurements. ωB97M-V's barriers are 13 kJ/mol (17%) off on average for molecules in water, and order 49 of 53 clearly different pairs rightly, but its differences are about as far off as the measured ones are large. Against films' etch rates it's 27 kJ/mol (30%) off for Si, Ge and their compounds, and 44 (54%) too low for metals' oxides. It orders only 24 of 35 clear pairs of films rightly, and wrongly makes nitride faster than silica in dilute HF, and Ge slower than Si in H₂O₂.", {"for": ["Sn(OH)₃–OSn(OH)₃", "Ti(OH)₃–OTi(OH)₃", "Zr(OH)₃–OZr(OH)₃", "Hf(OH)₃–OHf(OH)₃"], "about": "A metal starts with at most four neighbours here, fewer than it has in many solids, and so may react far more easily than its film. Its levels include its uptake of water, which is taken to be fast, so they aren't like for like with a nonmetal's. It can take up only the case's own few waters, which it shares with any second metal, so it may still have too few."}], "members": [{"member": "Ge(OH)₃–OGe(OH)₃", "ωB97M-V": 63.2, "PBE0-D3(BJ)": 58.4, "r²SCAN-D4": 41.0, "LC-ωPBE-D3(BJ)": 73.0, "ωB97M-V in C-PCM": 51.9}, {"member": "Sn(OH)₃–OSn(OH)₃", "ωB97M-V": -50.4, "PBE0-D3(BJ)": -36.9, "r²SCAN-D4": -68.5, "LC-ωPBE-D3(BJ)": -42.0, "ωB97M-V in C-PCM": -75.3}, {"member": "Ti(OH)₃–OTi(OH)₃", "ωB97M-V": 31.9, "PBE0-D3(BJ)": 51.7, "r²SCAN-D4": 31.2, "LC-ωPBE-D3(BJ)": 38.1, "ωB97M-V in C-PCM": 18.2}, {"member": "Zr(OH)₃–OZr(OH)₃", "ωB97M-V": -34.1, "PBE0-D3(BJ)": -0.5, "r²SCAN-D4": -31.5, "LC-ωPBE-D3(BJ)": -22.0, "ωB97M-V in C-PCM": -89.5}, {"member": "Hf(OH)₃–OHf(OH)₃", "ωB97M-V": -61.2, "PBE0-D3(BJ)": -25.7, "r²SCAN-D4": -55.7, "LC-ωPBE-D3(BJ)": -49.1, "ωB97M-V in C-PCM": -116.9}], "agreement": {"margin": 4.0, "all methods": {"on_each_member's_sign": {"agree": 4, "disagree": 0, "too_close_to_tell": 1}, "on_each_pair's_order": {"agree": 8, "disagree": 2}}, "PBE0-D3(BJ) against ωB97M-V": {"on_each_member's_sign": {"agree": 4, "disagree": 0, "too_close_to_tell": 1}, "on_each_pair's_order": {"agree": 9, "disagree": 1}, "mean_difference": 19.5, "mean_absolute_difference_as_percent_of_the_mean_size": 44.5, "mean_absolute_difference_in_changes_between_members_as_percent_of_their_mean_size": 30.4}, "r²SCAN-D4 against ωB97M-V": {"on_each_member's_sign": {"agree": 5, "disagree": 0}, "on_each_pair's_order": {"agree": 9, "disagree": 1}, "mean_difference": -6.58, "mean_absolute_difference_as_percent_of_the_mean_size": 20.4, "mean_absolute_difference_in_changes_between_members_as_percent_of_their_mean_size": 23.0}, "LC-ωPBE-D3(BJ) against ωB97M-V": {"on_each_member's_sign": {"agree": 5, "disagree": 0}, "on_each_pair's_order": {"agree": 10, "disagree": 0}, "mean_difference": 9.72, "mean_absolute_difference_as_percent_of_the_mean_size": 20.2, "mean_absolute_difference_in_changes_between_members_as_percent_of_their_mean_size": 4.7}, "ωB97M-V in C-PCM against ωB97M-V": {"on_each_member's_sign": {"agree": 5, "disagree": 0}, "on_each_pair's_order": {"agree": 9, "disagree": 1}, "mean_difference": -32.2, "mean_absolute_difference_as_percent_of_the_mean_size": 66.9, "mean_absolute_difference_in_changes_between_members_as_percent_of_their_mean_size": 39.4}}}]}